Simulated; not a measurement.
{"material": "amorphous Si₄₈Y₄₁La₁₁ oxynitride with 17% N", "family": "silicate, aluminate and oxynitride glasses", "design": {"Al": 0, "Mg": 0, "Sr": 0, "La": 11, "Y": 41, "Sc": 0, "Ta": 0, "Ti": 0, "nitrogen": 17}, "nominal_atomic_percent": {"Si": 18.43, "Y": 15.75, "La": 4.22, "O": 51.12, "N": 10.47}, "method": "One small cell of this glass, which a learned potential quenched from the melt. r²SCAN in the DFT code relaxed the atoms without spin, in a cell whose volume the potential had set, and HSE06 was run on the result. A gap lies between a cell's highest filled and lowest empty levels at Γ, so tail and defect states count. The formation energy is from the elements' crystals and O₂ and N₂ molecules, with no correction. The quench is many orders of magnitude faster than any real melt's, and the glass has no hydrogen or pores, so a deposited film may be denser or lighter. This composition may crystallise, unmix or lose nitrogen when it is really melted.", "check_against_measurements": "None of these values has been checked against measurements.", "atoms_in_the_cell": {"La": 3, "N": 8, "O": 42, "Si": 15, "Y": 13}, "shows_crystalline_order": false, "formation_energy_ev_per_atom": -3.053, "r2scan_gap_ev": 3.561, "hse06_gap_ev": 4.488, "relaxation": {"converged": true, "steps": 9, "energy_change_ev": -0.136, "largest_force_left_ev_per_angstrom": 0.022}, "structure_from_the_learned_potential": {"cubic_cell_side_angstrom": 10.316, "positions_angstrom": {"La": [[5.282, 8.237, 9.366], [2.984, 6.285, 5.965], [0.9, 6.14, 8.868]], "N": [[2.411, 4.168, 7.808], [0.661, 9.178, 3.727], [6.995, 5.391, 3.973], [10.044, 5.378, 0.686], [2.138, 6.735, 0.956], [7.001, 2.19, 3.493], [7.492, 6.048, 6.553], [4.131, 5.416, 2.543]], "O": [[2.795, 7.322, 8.02], [0.24, 6.495, 3.122], [2.888, 7.483, 3.404], [8.319, 5.514, 9.073], [0.064, 8.458, 8.655], [4.821, 7.752, 1.411], [1.586, 4.354, 2.183], [3.468, 9.926, 3.498], [0.37, 0.78, 0.529], [2.594, 8.736, 5.587], [1.396, 1.214, 4.877], [8.756, 7.668, 4.481], [4.47, 2.149, 7.396], [1.42, 1.622, 7.581], [10.31, 3.323, 8.908], [6.374, 0.67, 6.541], [7.506, 8.47, 8.838], [5.686, 5.929, 8.619], [5.065, 4.802, 5.924], [9.279, 0.932, 3.946], [6.792, 3.652, 7.903], [2.178, 2.428, 10.031], [9.949, 10.058, 6.235], [7.234, 5.957, 1.194], [6.578, 9.647, 3.552], [7.626, 0.546, 1.319], [2.563, 1.11, 1.863], [5.18, 0.947, 2.08], [2.631, 10.074, 9.738], [8.151, 3.593, 0.703], [5.593, 0.465, 9.231], [0.106, 6.392, 6.534], [4.348, 1.479, 4.676], [8.533, 0.969, 8.984], [4.275, 9.718, 7.332], [8.532, 2.961, 5.585], [8.915, 8.292, 1.948], [3.832, 2.934, 2.869], [5.404, 7.347, 5.149], [2.449, 4.35, 4.618], [5.387, 3.444, 0.205], [9.504, 3.518, 3.226]], "Si": [[0.937, 5.866, 1.72], [2.999, 4.31, 3.066], [3.523, 6.881, 1.946], [3.821, 1.23, 2.964], [0.179, 0.191, 4.732], [2.009, 0.862, 0.384], [2.32, 8.882, 3.982], [8.407, 5.202, 0.381], [6.696, 0.699, 2.656], [1.544, 2.943, 8.587], [6.215, 5.914, 5.379], [9.81, 8.005, 3.269], [5.195, 0.697, 7.703], [7.088, 5.292, 8.007], [8.606, 2.421, 3.993]], "Y": [[9.441, 1.777, 7.354], [5.029, 9.556, 5.177], [4.523, 4.041, 8.702], [9.02, 9.535, 10.252], [9.171, 5.382, 4.905], [6.838, 7.458, 2.817], [6.154, 2.767, 5.68], [10.29, 2.993, 1.128], [1.961, 9.369, 7.779], [8.874, 8.043, 7.029], [2.721, 2.533, 5.88], [6.004, 4.13, 2.215], [6.933, 1.966, 10.056]]}}, "structure_relaxed_by_dft": {"cubic_cell_side_angstrom": 10.316, "positions_angstrom": {"La": [[5.26, 8.247, 9.384], [3.025, 6.312, 5.923], [0.893, 6.105, 8.817]], "N": [[2.411, 4.15, 7.796], [0.66, 9.179, 3.73], [6.986, 5.41, 3.986], [10.069, 5.395, 0.681], [2.182, 6.75, 0.932], [6.992, 2.186, 3.482], [7.491, 6.041, 6.577], [4.14, 5.435, 2.577]], "O": [[2.79, 7.337, 7.988], [0.263, 6.516, 3.11], [2.877, 7.49, 3.408], [8.338, 5.541, 9.085], [0.045, 8.457, 8.646], [4.851, 7.756, 1.438], [1.604, 4.382, 2.173], [3.465, 9.929, 3.461], [0.359, 0.815, 0.523], [2.618, 8.768, 5.566], [1.348, 1.253, 4.879], [8.751, 7.678, 4.464], [4.5, 2.167, 7.378], [1.433, 1.575, 7.605], [0.009, 3.297, 8.892], [6.359, 0.657, 6.52], [7.483, 8.454, 8.887], [5.691, 5.922, 8.654], [5.077, 4.798, 5.943], [9.24, 0.897, 3.952], [6.807, 3.649, 7.946], [2.21, 2.437, 10.024], [9.961, 10.049, 6.232], [7.25, 5.946, 1.201], [6.55, 9.643, 3.561], [7.587, 0.501, 1.317], [2.503, 1.145, 1.894], [5.156, 0.942, 2.054], [2.62, 10.068, 9.765], [8.19, 3.589, 0.686], [5.605, 0.476, 9.202], [0.069, 6.387, 6.534], [4.327, 1.476, 4.664], [8.515, 0.909, 8.946], [4.247, 9.754, 7.324], [8.516, 2.933, 5.587], [8.93, 8.293, 1.942], [3.846, 2.944, 2.838], [5.408, 7.349, 5.201], [2.452, 4.338, 4.612], [5.392, 3.411, 0.223], [9.515, 3.488, 3.263]], "Si": [[0.969, 5.895, 1.702], [3.009, 4.305, 3.065], [3.543, 6.894, 1.953], [3.806, 1.243, 2.948], [0.163, 0.192, 4.727], [1.993, 0.878, 0.385], [2.32, 8.899, 3.968], [8.43, 5.203, 0.383], [6.661, 0.688, 2.655], [1.562, 2.923, 8.579], [6.225, 5.912, 5.407], [9.815, 8.004, 3.263], [5.193, 0.704, 7.689], [7.093, 5.295, 8.04], [8.596, 2.393, 4.0]], "Y": [[9.446, 1.77, 7.373], [4.98, 9.562, 5.17], [4.534, 4.036, 8.738], [9.038, 9.505, 10.235], [9.158, 5.375, 4.888], [6.86, 7.451, 2.815], [6.157, 2.762, 5.681], [0.003, 3.018, 1.157], [1.943, 9.381, 7.784], [8.865, 8.032, 7.022], [2.708, 2.54, 5.898], [5.999, 4.152, 2.199], [6.944, 1.954, 10.06]]}}, "run_times": ["a learned potential's quench at 7 K/ps in LAMMPS, 4 melts to a run, 4 runs (401 atoms): 3,026 to 5,738 s each on 4 vCPUs (AMD EPYC, Intel Xeon).", "a learned potential's quench of 6 small cells in LAMMPS (81 atoms): 367 s on 4 vCPUs (AMD EPYC).", "r²SCAN relaxation, 6 runs (81 to 83 atoms): 29 to 76 s each on 16 vCPUs (AMD EPYC).", "r²SCAN single point, 6 runs (81 to 83 atoms): 6 to 9 s each on 16 vCPUs (AMD EPYC).", "HSE06 single point, 6 runs (81 to 83 atoms): 13 to 23 s each on 16 vCPUs (AMD EPYC, Intel Xeon)."]}